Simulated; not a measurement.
{"formula": "Ag2ZnSiTe4", "space_group": "I-42m", "property": "phonon spectrum", "method": {"name": "harmonic phonons by finite displacements in r²SCAN+rVV10", "program": "The DFT code for the forces and phonopy 4.13 for the interpolation, with our own scripts for the force constants and sums", "known_error": "In our tests of r²SCAN on insulators without moments, the highest optical frequency at Γ, without any longitudinal shift, was typically 1.3% from the measured one (91 crystals) and the entropy at 298 K 1.2% (62), with nine in ten within about 6 and 4%, but one soft polar mode was 30% too low."}, "notes": ["The force constants are from frozen waves at 4 distinct wavevectors, on a superlattice that is at least 12 Å across.", "The LO–TO splitting is from Born charges and ε∞ found by perturbation theory with r²SCAN.", "The optical frequencies at Γ are without the shift of the longitudinal modes.", "The sums over the modes are given whether or not the crystal survives to each temperature, and leave out anharmonicity and thermal expansion.", "An instability between the calculated wavevectors could be missed, as could a weak one to a uniform strain.", "The Debye temperature is that of a Debye spectrum with the same mean frequency, and can lie far from the usual one, which rests on the sound waves.", "The dispersion's lines are in the reciprocal axes of the conventional cell, and run from Γ up to the wave that doubles the primitive cell. A point with * is interpolated, which is least sure for the lowest branches, and can make a real mode imaginary. At ζ = 0 the longitudinal modes have their shift for that direction.", "Wavevectors q are in the reciprocal axes of the conventional cell.", "The values leave out spin–orbit coupling.", "The remaining notes are on the crystal's structure and ground state.", "The ground state's two gaps alone don't show whether spin–orbit coupling has inverted the bands.", "r²SCAN+rVV10 puts Cu's and Ag's filled d levels too high, so such a compound's gap is typically 0.6 to 1.1 eV too narrow, and can close.", "With spin–orbit coupling a gap in r²SCAN+rVV10 is usually too narrow, unless the bands are inverted, so it needn't be nearer the real one than the gap without."], "structure": {"cell": {"a": 6.047, "c": 12.875}, "sites": [["Ag", "4d", 0, 0.5, 0.25], ["Zn", "2a", 0, 0, 0], ["Si", "2b", 0, 0, 0.5], ["Te", "8i", 0.2402, 0.2402, 0.3837]], "relaxed_in": "r²SCAN+rVV10", "starting_structure": "a guess, made by putting other elements into a structure that a learned potential had relaxed, and scaling its cell"}, "values": {"has_imaginary_modes": false, "highest_frequency_cm-1": 355, "optical_frequencies_at_gamma_cm-1": [34, 34, 41, 58, 58, 75, 124, 124, 125, 126, 131, 138, 138, 149, 157, 157, 168, 170, 321, 321, 348], "highest_longitudinal_frequency_at_gamma_cm-1": 355, "frequencies_at_zone_boundary_cm-1": {"q = (1/2, 1/2, 0)": [22, 27, 35, 36, 38, 47, 53, 56, 104, 104, 108, 122, 133, 137, 139, 151, 153, 153, 157, 164, 176, 327, 339, 350], "q = (0, 0, 1)": [23, 26, 26, 40, 40, 51, 51, 63, 84, 85, 127, 127, 138, 138, 140, 141, 156, 157, 157, 160, 169, 329, 329, 355], "q = (1/2, 0, 1/2)": [28, 32, 37, 38, 51, 56, 68, 72, 89, 96, 110, 116, 128, 137, 144, 150, 152, 153, 159, 166, 169, 328, 329, 334]}, "dispersion_cm-1": {"(ζ, 0, 0)": {"ζ = 0": [0, 0, 0, 34, 34, 41, 58, 59, 75, 124, 125, 126, 127, 131, 138, 139, 149, 157, 166, 168, 170, 321, 331, 348], "ζ = 1/4*": [22, 23, 38, 39, 43, 47, 58, 59, 73, 115, 120, 121, 128, 131, 143, 144, 149, 157, 164, 168, 168, 324, 332, 340], "ζ = 1/2*": [28, 32, 35, 40, 49, 57, 68, 72, 86, 98, 108, 119, 130, 132, 146, 150, 151, 155, 158, 166, 169, 328, 331, 332], "ζ = 3/4*": [26, 28, 30, 43, 46, 55, 58, 67, 86, 92, 116, 124, 134, 136, 142, 145, 154, 156, 160, 163, 166, 329, 330, 344], "ζ = 1": [23, 26, 26, 40, 40, 51, 51, 63, 84, 85, 127, 127, 138, 138, 140, 141, 156, 157, 157, 160, 169, 329, 329, 355]}, "(ζ, ζ, 0)": {"ζ = 0": [0, 0, 0, 34, 34, 41, 58, 59, 75, 124, 125, 126, 127, 131, 138, 139, 149, 157, 166, 168, 170, 321, 331, 348], "ζ = 1/8*": [14, 19, 30, 35, 40, 43, 56, 59, 74, 119, 123, 123, 128, 132, 138, 144, 150, 157, 165, 166, 171, 324, 331, 344], "ζ = 1/4*": [22, 35, 36, 39, 44, 49, 50, 69, 76, 107, 118, 123, 131, 132, 137, 150, 153, 157, 162, 165, 171, 329, 330, 340], "ζ = 3/8*": [26, 29, 37, 38, 47, 47, 52, 55, 94, 104, 113, 122, 133, 135, 137, 152, 155, 156, 158, 164, 173, 328, 336, 345], "ζ = 1/2": [22, 27, 35, 36, 38, 47, 53, 56, 104, 104, 108, 122, 133, 137, 139, 151, 153, 153, 157, 164, 176, 327, 339, 350]}, "(0, 0, ζ)": {"ζ = 0": [0, 0, 0, 34, 34, 41, 58, 58, 75, 124, 124, 126, 128, 131, 138, 138, 149, 157, 157, 168, 172, 321, 321, 355], "ζ = 1/4*": [11, 11, 22, 35, 35, 38, 57, 57, 74, 123, 125, 125, 128, 133, 138, 138, 151, 157, 157, 167, 171, 322, 322, 355], "ζ = 1/2*": [19, 19, 33, 37, 37, 44, 54, 54, 71, 113, 126, 126, 133, 136, 138, 138, 153, 157, 157, 165, 170, 325, 325, 355], "ζ = 3/4*": [24, 24, 26, 39, 39, 52, 52, 61, 71, 100, 127, 127, 138, 138, 139, 139, 155, 157, 157, 161, 169, 328, 328, 355], "ζ = 1": [23, 26, 26, 40, 40, 51, 51, 63, 84, 85, 127, 127, 138, 138, 140, 141, 156, 157, 157, 160, 169, 329, 329, 355]}}, "density_of_states": {"bin_width_cm-1": 20, "percent_of_modes": [1, 13, 15, 5, 3, 10, 13, 16, 11, 0, 0, 0, 0, 0, 0, 0, 10, 3]}, "mean_frequency_cm-1": 130, "mean_frequency_by_element_cm-1": {"Ag": 84, "Zn": 125, "Si": 306, "Te": 111}, "debye_temperature_of_the_mean_frequency_K": 250, "widest_gap_cm-1": 145, "branch_groups": [{"branches": 21, "range_cm-1": [0, 176], "kinetic_energy_percent": {"Te": 56, "Ag": 29, "Zn": 14}}, {"branches": 3, "range_cm-1": [321, 355], "kinetic_energy_percent": {"Si": 89, "Te": 10}}], "zero_point_energy_meV_per_atom": 24.2, "vibrational_free_energy_meV_per_atom": {"50 K": 22, "100 K": 15, "200 K": -14, "298 K": -53, "600 K": -219, "1000 K": -498}, "vibrational_entropy_J_per_K_mol_atoms": {"50 K": 9.1, "100 K": 19.7, "200 K": 34.1, "298 K": 43.4, "600 K": 60.4, "1000 K": 73.1}, "isochoric_heat_capacity_J_per_K_mol_atoms": {"50 K": 11.7, "100 K": 18.5, "200 K": 22.7, "298 K": 23.8, "600 K": 24.6, "1000 K": 24.8}, "isochoric_specific_heat_at_298_K_J_per_g_K": 0.233, "mean_on_site_force_constant_N_per_m": {"Ag": 60, "Zn": 71, "Si": 166, "Te": 120}, "rms_displacement_along_one_axis_at_298_K_Å": {"Ag": 0.179, "Zn": 0.142, "Si": 0.112, "Te": 0.129}, "rms_displacement_along_one_axis_at_0_K_Å": {"Ag": 0.053, "Zn": 0.053, "Si": 0.052, "Te": 0.042}, "rms_displacement_by_axis_at_298_K_Å": {"Ag": {"c": 0.166, "perpendicular to c": 0.184}, "Zn": {"c": 0.148, "perpendicular to c": 0.14}, "Si": {"c": 0.112, "perpendicular to c": 0.111}, "Te": {"c": 0.122, "perpendicular to c": 0.133}}}, "ground_state": {"method": "r²SCAN+rVV10", "program": "dft", "energy_above_hull_meV_per_atom": 34, "magnetic_order": "none"}, "notes_on_the_results": {"notes": ["The zone's boundary is listed only where a wave doubles the cell. The softest mode there has 57% of its kinetic energy on Ag and 43% on Te, and moves the atoms mostly perpendicular to c. Ag moves furthest."]}, "run_times": {"this_property": ["r²SCAN+rVV10 single point (8 atoms, 256 k-points): 29 s on 4 vCPUs (AMD EPYC).", "r²SCAN+rVV10 single point, 34 runs: from 17 s (8 atoms, 256 k-points) to 49 s (16 atoms, 128 k-points) on 16 vCPUs (AMD EPYC), summing to 20 min.", "r²SCAN DFPT permittivity and Born charges with their ground state (8 atoms, 144 k-points, further k-points of its own for the field's response): 52 s on 16 vCPUs (AMD EPYC).", "phonopy, phonon spectrum and thermal properties from given force constants (8 atoms): 2 s on 4 vCPUs (AMD EPYC).", "phonopy, phonon density of states from given force constants (8 atoms): 1 s on 4 vCPUs (AMD EPYC).", "phonopy, phonon dispersion from given force constants (8 atoms): 1 s on 4 vCPUs (AMD EPYC).", "Together these used 5.7 vCPU-hours."]}}